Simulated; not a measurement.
{"film": "amorphous In–Ga–Zn oxide (In:Ga:Zn = 2:3:1)", "defect": "one F in place of an O", "series": "F atoms in place of O in amorphous In–Ga–Zn oxide (In:Ga:Zn = 2:3:1), from site to site", "method": "Plane-wave PAW DFT in our DFT code, at the one k-point (¼, ¼, ¼) and at the film's own fixed lattice. r²SCAN found the structures, with the middle of a smooth cutoff at 330 eV in the searches and then at 540 eV. HSE06, DD-PBE0 and HISS are single points at those structures, at 510 eV. DD-PBE0 has 1/ε∞ = 0.282 of exact exchange, by the film's calculated ε∞, and HISS is a double range-separated hybrid. An even number of electrons was relaxed without spin, and then tested for a lower magnetic state in r²SCAN, but not in the hybrids. \"HSE06, relaxed\" is no single point, but has each structure converged again in HSE06. At each charge DFT relaxed starting structures about the site. Where a first round of those gave a form of the wanted sort, with an even number of electrons, a learned potential proposed more. The lowest form of that sort was taken, which needn't be the lowest in the cell. Where hops were searched, it then settled, step by step, into any lower minimum that it reaches with its charge kept, either over less than 0.2 eV or, if that minimum is no hop away, by a way no higher than its lowest hop. The film wasn't annealed about it. At +1 it's the ion F⁻ at the chosen O's site, or within 2.5 Å of it. At −1, r²SCAN searched for a form that traps two further electrons on metals, of which one lies within 4.2 Å of that site or of the ion. Where there is none, or the level (+1/−1) lies over the conduction edge, it's a shallow donor as far as this search shows, and any such trap is at most metastable. Its starts had the ion at or beside its site, so that form and level are for an ion that has had no time to diffuse away. Parting into a neutral vacancy and a distant ion is often lower, and is estimated apart, where both were calculated. That adds the vacancy's formation energy to that of the added ion that is its cell's lowest in r²SCAN, with no interaction or barrier. Charge 0 wasn't searched, since all three traps of one electron that we tested gave it to the band in a larger cell. A hop moves the defect by over 1.5 Å, or changes which anions are bonded to each other. It keeps its charge all the way, and in r²SCAN has a barrier back of at least 0.15 eV. Ways on which the charge leaves for a band weren't aimed at, and don't count. A move of under 2.5 Å counts only if the ion both loses a metal and gains one. Changing places with an O was hardly searched. A hop may only cross the void that it's in, and leaving that can take several times as much, so the lowest doesn't show how mobile it is. Its hops were aimed at places between the film's atoms. Most leave its own site vacant, though an O may move in. Those by way of a second vacancy, which may be far lower, weren't searched. A hop's barrier is r²SCAN's highest saddle over the start, with no zero-point energy or correction for images. Where it has several, those within 0.1 eV of that one were tested too, and some lower ones, as where its prefactor is large. Its rate adds the waiting time over any of them that lengthens the wait by a quarter or more in some method. An untested one may still be the slowest. A rate is along that one way, and counts no time in any minimum but the start. A hop's end may fall further. A single hop may be undone, so these aren't the activation energies of diffusion. Climbing-image nudged elastic bands (NEBs) ran towards the likeliest neighbouring minima. A saddle was sought at each hump, and any that converged was relaxed down both sides, until saddles, or NEBs with no hump, joined the two ends, or a few rounds had run. The lowest hops found are given, with each sort of end in turn. Rates are from harmonic transition-state theory with quantum modes and no thermal expansion, times Skodje and Truhlar's tunnelling factor for a parabolic barrier. A prefactor is one saddle's rate divided by exp(−barrier/kT), so it includes the zero-point energy, which the barrier leaves out. Every method's rate has r²SCAN's prefactor, in which any other mode within 15 cm⁻¹ of zero counts as 15. The modes are the whole cell's, at the lower cutoff. Structures and charges are r²SCAN's. A way that was still unjoined after a few rounds of NEBs was dropped, unless those put it under every joined hop, in which case more were run. In, Ga and Zn count as bonded to O, F or N within 2.65, 2.35 and 2.5 Å, and to Cl within 0.35 more. Two anions are bonded within 2.1 Å, or 2.3 with Cl. A metal's count of O leaves out an added O₂. Its bond to O is broken or made if it passes that length by 0.15 Å on both sides.", "film's_making": "The film is modelled by 8 cubic, periodic and stoichiometric cells of 174 atoms, with no surface and no hydrogen of their own. A learned potential cooled each from a melt, at 10 K/ps from 1,900 to 700 K, at no pressure. r²SCAN relaxed the cells to zero pressure, though a cube keeps a shear stress of about 1 GPa, and aged them: it put a vacancy (neutral, and +2) or a proton at each O, or a hydride beside each metal atom, relaxed, undid that and relaxed again, and kept any form that was over 0.04 eV lower with no O–O or metal–metal bond. A wider search can still find lower ones. A sputtered or ALD film isn't made so, and its structure may differ.", "known_errors": "At 14 sites of seven such defects in two compositions, r²SCAN's search was repeated with about twice the starts and paths. Two, of F and Cl in an O's place, found lower starts and hadn't ended. Of the others' 14 lowest barriers, eight stayed within 0.05 eV, and six fell, by 3 to 23%, so a lower hop is often missed. Converged again in cells four times as large, in r²SCAN at the lower cutoff, 13 barriers moved by 0.06 eV (root mean square; 4% of their mean), and one of them by about 20%. Another, which moves 26 atoms, didn't converge there. At the same structures, 94 r²SCAN barriers, none of them O₂'s, differed in VASP by 0.05 eV (root mean square; 4% of their mean), and the oxide ion's by 9%. Against the RPA at the same structures, 131 barriers of F, Cl, N₂ and the oxide ion differed by 8% in r²SCAN, 4% in HSE06, 5% in DD-PBE0 and 14% in HISS (root mean squares, over their mean of 1.3 eV). These defects' prefactors weren't tested, and nor was the harmonic approximation.", "lab_check": "We know of no measured barrier or rate that is surely this defect's, so these values are unchecked.", "cell": {"atoms": "In24 Ga36 Zn12 O102", "side_Å": 13.13, "film's_density_g/cm³": 5.81}, "site": "cell 6, site 72 (InGa2), an O that was chosen at random, apart from its cell's others", "charges": [{"charge": "+1", "start": {"it_is": "a fluoride ion", "its_anions": [{"atom": "F", "its_metals_(and_how_many_O_each_has)": "Ga at 1.91 Å (3 O), In at 2.30 Å (5 O), Ga at 2.34 Å (4 O)", "Bader_charge_e": -0.79}]}, "search": "18 relaxations at neighbouring places, 12 NEBs and 10 saddles, some of which may be the same", "hops": [{"hop": "F moves to another place", "its_move_Å": 1.96, "its_metals": {"kept": "In", "lost": "Ga2", "gained": "In"}, "from_its_site_at_the_start_and_the_end_Å": [0.2, 1.8], "an_O_ends_within_1_Å_of_where_it_was": false, "saddles_on_the_way": 1, "film's_change": {"furthest_move": "F by 1.96 Å", "move_over_0.5_Å": "1 F, 1 O and 1 Ga", "bonds_broken": "2 In–O", "bonds_made": "1 In–O and 1 Ga–O"}, "saddle": {"its_unstable_mode_moves_most": "F", "its_anions": [{"atom": "F", "its_metals_(and_how_many_O_each_has)": "In at 2.04 Å (5 O)", "Bader_charge_e": -0.78}], "atoms_within_3.5_Å_of_the_moving_F_xyz": "F 0.00 0.00 0.00; In 1.34 -1.54 -0.07; O -0.25 -2.36 1.23; O 2.70 0.15 -0.47; In 2.16 1.02 1.51; O -1.63 1.60 -1.76; O -0.36 0.32 2.93; O 1.84 -0.99 2.14; O 0.93 2.53 -1.38; Ga -1.11 0.29 -2.90; Ga -2.07 -2.28 0.75; Ga 0.08 -1.51 3.00; O 1.64 -2.13 -2.03; O 0.58 -0.15 -3.33", "imaginary_wavenumber_cm⁻¹": 121}, "end": {"it_is": "a fluoride ion", "its_anions": [{"atom": "F", "its_metals_(and_how_many_O_each_has)": "In at 2.14 Å (5 O), In at 2.19 Å (5 O)", "Bader_charge_e": -0.76}]}, "end_over_the_start_eV": {"r²SCAN": 0.68, "HSE06": 0.65, "DD-PBE0": 0.64, "HISS": 0.57, "HSE06, relaxed": 0.64}, "barrier_eV": {"r²SCAN": 0.91, "HSE06": 0.9, "DD-PBE0": 0.91, "HISS": 0.92, "HSE06, relaxed": 0.9}, "barrier's_range_across_methods": {"eV": 0.01, "percent_of_their_mean": 1}, "zero-point_change_eV": 0.0, "rates": {"100 °C": {"prefactor_THz": 11.0, "log10_of_the_rate_per_second": {"r²SCAN": 0.8, "HSE06": 0.8, "DD-PBE0": 0.8, "HISS": 0.7, "HSE06, relaxed": 0.8}, "range_in_decades": 0.2}, "250 °C": {"prefactor_THz": 12.0, "log10_of_the_rate_per_second": {"r²SCAN": 4.3, "HSE06": 4.4, "DD-PBE0": 4.3, "HISS": 4.2, "HSE06, relaxed": 4.4}, "range_in_decades": 0.1}, "400 °C": {"prefactor_THz": 12.0, "log10_of_the_rate_per_second": {"r²SCAN": 6.3, "HSE06": 6.3, "DD-PBE0": 6.3, "HISS": 6.2, "HSE06, relaxed": 6.3}, "range_in_decades": 0.1}}}], "barriers_of_the_other_hops_that_were_found,_in_r²SCAN_at_the_lower_cutoff_eV": [1.36, 2.48, 2.97]}], "note_on_the_runs": "A run of rough relaxations has up to four, with the time of all and the steps of the longest.", "run_times": ["rough r²SCAN relaxations of a search, in our DFT code, 5 runs (174 atoms): 604 to 782 s each on 4 vCPUs (AMD EPYC, AMD EPYC 9755, Intel Xeon).", "rough r²SCAN bands, with their saddles and descents, in our DFT code, 12 runs (174 atoms): 264 to 2,664 s each on 4 vCPUs (AMD EPYC, AMD EPYC 9755, Intel Xeon).", "r²SCAN saddle search and single point, in our DFT code (174 atoms): 318 s on 8 vCPUs (AMD EPYC).", "single points in HSE06, DD-PBE0, HISS, with the search for lower states, in our DFT code, 2 runs (174 atoms): 42 to 44 s each on one H100.", "HSE06 saddle search and single point, in our DFT code (174 atoms): 39 s on one H100.", "r²SCAN relaxation and single point, in our DFT code (174 atoms): 353 s on 8 vCPUs (Intel Xeon).", "HSE06 relaxation and single point, in our DFT code (174 atoms): 33 s on one H100.", "the whole cell's rough r²SCAN force constants, by finite differences, in our DFT code, 2 runs (174 atoms): 231 to 257 s each on one H100."]}